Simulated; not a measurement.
{"formula": "MgCu2P4", "space_group": "Fddd", "property": "orbital make-up of the electronic states", "method": {"name": "r²SCAN, with Löwdin's projections of the states", "program": "our DFT code", "known_error": "In our tests on 61 crystals, our DFT code and VASP agreed within 0.05 eV on a centre and 1 point on a share nine times in ten, but another choice of orbitals often changes a share by 10 to 60% of itself, and typically moves a centre by 0.1 eV, or by 0.3 for an early metal's d and 0.7 for a metal's p."}, "notes": ["Our DFT code projects the states on free atoms' orbitals, made orthogonal by Löwdin's method, and our own script averages over energy, so counts and shares are approximate.", "A shell's centre is the mean energy of the middle 80% of its filled states, over all its element's atoms, and its marks are the means around their 10% and 90% points. Its count includes its share of the bonds, so a formally empty shell has one too.", "Energies are from the valence-band top, and states are counted down to −12 eV, or −17 for P 3p. A shell may have gaps between its marks, so its centre is a mean and needn't be a level. Weight in a distant band can pull a mark far out, and the centre too.", "The shares of the highest filled and the lowest empty state are means over any states that are degenerate with them. Those within 0.3 eV can differ, since a flatter band nearby can outweigh that state."], "caution": "Some of these results are doubtful; see the notes after them.", "values": {"filled_shells": {"Cu 3d": {"electrons_per_atom": 9.7, "centre_eV": -3.22, "lower_mark_eV": -4.7, "upper_mark_eV": -1.9}, "P 3p": {"electrons_per_atom": 3.9, "centre_eV": -4.55, "lower_mark_eV": -9.1, "upper_mark_eV": -1.2}}, "shares_within_0.3_eV_of_the_valence_band_top_percent": {"P 3p": 70, "Cu 3d": 20, "the rest": 10}, "shares_within_0.3_eV_of_the_conduction_band_bottom_percent": {"P 3p": 43, "Cu 3d": 5, "the rest": 52}, "shares_of_the_highest_filled_state_percent": {"P 3p": 75, "Cu 3d": 18, "the rest": 7}, "shares_of_the_lowest_empty_state_percent": {"P 3p": 38, "Cu 3d": 4, "the rest": 57}}, "structure": {"origin_choice": 2, "cell": {"a": 4.511, "b": 10.222, "c": 20.12}, "sites": [["Mg", "8a", 0.125, 0.125, 0.125], ["Cu", "16g", 0.125, 0.125, 0.4972], ["P", "32h", 0.0159, 0.2876, 0.5761]], "relaxed_in": "r²SCAN", "starting_structure": "a guess, made by putting other elements into another crystal's structure, and relaxing or resizing it with learned potentials"}, "ground_state": {"method": "r²SCAN", "program": "our DFT code", "energy_above_hull_meV_per_atom": 70, "magnetic_order": "none"}, "notes_on_the_results": {"notes": ["The rest of the states lies in shells that aren't named, such as most elements' outer s, or in no orbital, as between the atoms. At the conduction-band bottom it is so large that the named shells are a poor description. Most metals' empty p shells aren't projected on, so their neighbours' counts and shares take in part of that weight.", "The remaining notes are on the crystal's structure and ground state.", "In r²SCAN, a gap as narrow as this crystal's is often half the real one, or less."]}, "run_times": {"this_property": ["Our DFT code, r²SCAN single point with density of states (14 atoms, 7×7×7 k-mesh, 14×14×14 k-mesh for the density of states): 64 s on 16 vCPUs (Intel Xeon)."]}}